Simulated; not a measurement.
{"formula": "CuFeSe4", "space_group": "P2_1/c", "property": "magnetocrystalline anisotropy and orbital moments", "method": {"name": "r²SCAN with spin–orbit coupling, in the projected form, by second variation, summed by tetrahedra, without the spins' canting", "program": "dft", "known_error": "On 20 ferromagnetic metals in our tests, given their measured structures and orders, it had the measured easy direction for 16 and the anisotropy constant within a factor of two for 10, but another order can reverse its sign. r²SCAN has no unique form for spins that can tilt. On 60 random magnets with small cells, in the DFT code but with smearing, older PAW data and coarser k-meshes, the spin–orbit part in its multicollinear form, which we trust less, differed from the projected form's by a median of 21%, and had the other sign for 6."}, "notes": ["In the calculated order, spins are opposed in all of the Fe–Fe pairs at 4.32 Å and in none at 6.10 Å. The real crystal's pattern can be another.", "The anisotropy is for 0 K, and includes the dipolar energy. We haven't tested the orbital moments against measurements.", "The remaining notes are on the crystal's structure and ground state.", "Without a U, r²SCAN can turn an insulating sulfide or selenide with moments into a metal, as r²SCAN did GaV₄S₈ in our tests, though most such metals had no gap in HSE06 either.", "r²SCAN can give a metal moments that are too large, or that the real one lacks, and can choose the wrong order."], "structure": {"cell": {"a": 6.18, "b": 6.101, "c": 6.124, "beta": 90.17}, "sites": [["Cu", "2a", 0, 0, 0], ["Fe", "2d", 0.5, 0, 0.5], ["Se", "4e", 0.1117, 0.1106, 0.3891], ["Se", "4e", 0.3965, 0.6194, 0.383]], "relaxed_in": "r²SCAN", "starting_structure": "a guess, made by putting other elements into another crystal's structure, and relaxing or resizing it with learned potentials"}, "values": {"anisotropy_constant_MJ_per_m3": 0.46, "anisotropy_energy_meV_per_magnetic_atom": 0.33, "easy_axis": "[1 0 −0.23]", "hard_axis": "[0.22 0 1]", "direction_is_clear_of_the_k_point_error": true, "orbital_moments_μB": {"spins along [1 0 −0.23]": {"Fe": 0.078}, "spins along b": {"Fe": 0.072}}}, "ground_state": {"method": "r²SCAN", "program": "dft", "energy_above_hull_meV_per_atom": 52, "magnetic_order": "antiferromagnetic"}, "notes_on_the_results": {"notes": ["Spin–orbit coupling is added to the collinear state by second variation. In r²SCAN the spin moments within atomic spheres are Fe ±3.20 μB.", "The easiest direction is [1 0 −0.23]. Spins along b cost 0.332 meV per magnetic atom more, and along [0.22 0 1], the hardest, 0.345. The barrier between the first two is K = 0.46 MJ/m³, to within about 0.02 from the k-points and how they are summed.", "In meV per magnetic atom, the energy along b less that along [1 0 −0.23] is made of +0.317 from spin–orbit coupling in second variation with smearing, −0.001 from removing the smearing and +0.017 from the dipolar fields between the atoms (without a sample's shape). Half the change in each element's spin–orbit energy is Cu +0.053, Fe +0.400, Se −0.141. That splits what two elements cause together equally between them, and would add up to the first part if second order were exact.", "Orbital moments are means over a site's atoms, projected on orthogonalised (Löwdin) atomic orbitals, in second variation, and positive where parallel to the atom's spin.", "The dipolar part is summed over the spin density of the run without spin–orbit coupling. It leaves out each atom's field on itself, taking an atom to be all the points that lie nearest to it. With touching spheres as the atoms, it would be +0.019 meV per magnetic atom, in place of +0.017.", "In its projected form, r²SCAN sees the spin density only along the direction that is being tested, so a tilt of the spins away from that direction has no exchange field. Symmetry lets the spins cant when they lie along some of these directions. The projected form leaves out the energy of that canting, which can exceed the whole anisotropy, and reverse its sign.", "The finest k-mesh has 1,536 points. The directions' energies are summed on it by tetrahedra, which have no smearing but converge more slowly with the k-mesh. The density, the spin and orbital moments and the elements' shares have a Gaussian smearing of 0.1 eV. The PAW data and the cutoff, of 561 eV, are the defaults of the DFT code."]}, "run_times": {"this_property": ["r²SCAN single point (12 atoms, 192 k-points, spin-polarised): 27 s on 16 vCPUs (Intel Xeon).", "NumPy and SciPy, dipolar sum over the spin density: 7 s on 16 vCPUs (Intel Xeon).", "r²SCAN single point with force-theorem magnetic anisotropy, continued from the converged state (12 atoms, 192 k-points, 1,536-point k-mesh for the non-self-consistent bands, spin-polarised): 5.7 min on 16 vCPUs (Intel Xeon).", "Together these used 1.7 vCPU-hours."]}}